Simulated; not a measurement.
{"formula": "Ac2Be2SiO7", "space_group": "P-42_1m", "property": "Bader charges", "method": {"name": "r²SCAN, with Bader's analysis of the density", "program": "our DFT code", "known_error": "In our tests on over 100 crystals, our DFT code's and VASP's mean charges of an element differed by 0.01 e in the median, and by about 0.3 e at most, in perchlorates, where our DFT code's match a calculation with all the electrons."}, "notes": ["Sites are numbered by element in the order of the structure's list, and are given only where an element's atoms differ by 0.05 e or more.", "A Bader charge is not an oxidation state: in a salt it's usually smaller, and in an alloy it also counts how the atoms share the space.", "Our own script averages the atoms' charges, and gives any maximum of the density on a bond between two like atoms of a non-metal or metalloid to those atoms.", "The values leave out spin–orbit coupling.", "The remaining notes are on the crystal's structure and ground state.", "The gap in r²SCAN is typically 20 to 30% too narrow, by our tests."], "structure": {"cell": {"a": 7.737, "c": 5.056}, "sites": [["Be", "4e", 0.1312, 0.6312, 0.0283], ["Ac", "4e", 0.3364, 0.8364, 0.4942], ["Si", "2a", 0, 0, 0], ["O", "2c", 0, 0.5, 0.1564], ["O", "4e", 0.1396, 0.6396, 0.7191], ["O", "8f", 0.0715, 0.8354, 0.1771]], "relaxed_in": "r²SCAN", "starting_structure": "a guess, made by putting other elements into another crystal's structure, and relaxing or resizing it with learned potentials"}, "values": {"mean_charges_e": {"Be": 1.76, "Ac": 2.32, "Si": 3.3, "O": -1.64}, "charges_of_unlike_sites_e": {"O1": -1.65, "O2": -1.57, "O3": -1.67}, "mean_basin_volumes_Å3": {"Be": 1.5, "Ac": 20.7, "Si": 2.9, "O": 14.9}}, "ground_state": {"method": "r²SCAN", "program": "our DFT code", "energy_above_hull_meV_per_atom": 28, "magnetic_order": "none"}, "run_times": {"this_property": ["Our DFT code, r²SCAN single point with Bader charges (24 atoms, 128 k-points): 92 s on 4 vCPUs (Intel Xeon)."]}}